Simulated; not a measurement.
{"material": "Amm2 BaTiO₃(010) on F-43m TiCoSb(110)", "family": "junctions of semiconductors and insulators", "design": {"substrate": "TiCoSb", "film": "BaTiO3 Amm2", "fit": 1}, "method": "One abrupt interface between two stoichiometric slabs in vacuum, at 0 K, with the film strained to the substrate. Indices are on the axes of each space group's standard setting. Each crystal was relaxed beforehand in r²SCAN+rVV10 in VASP. The learned potential PET-MAD ranked its faces and endings, and with D3 chose the arrangement, and but for magnetic metals and some other magnets set the film's thinning and inner displacements and each slab's far face, which DFT holds as they are. r²SCAN+rVV10 in our DFT code (PAW, 480 eV, dipole correction) relaxed up to 6 Å on each side of the interface, and the same atoms of each slab alone, for up to three pairs of endings. The values are those of the pair with the highest work of separation less the cost of its two cuts, which is the potential's less what the bare slabs gain in DFT. Band edges are those of the unstrained bulk crystals in HSE06, plus any spin–orbit shift from r²SCAN in VASP, lined up by the atoms' potentials in each slab's middle, and followed to the interface along any field there.", "check_against_measurements": {"summary": "The valence offsets were compared with published measurements on 103 pairs, whatever face was measured, and the conduction offsets on 40, many of them derived from measured gaps. They were 0.91 and 0.93 eV off (root mean square). Half of the valence offsets were within 0.38 eV, but 19 missed by over 1 eV, and the worst by 3.9 eV. Sorted afterwards, those with a face that is said to be made neutral by a partly filled plane, or with a warning of a field, did no better than predicting no change, and those with a gap of over 6 eV were about 1.2 eV off. The work and the dipole are unchecked. About a fifth of the library was added after this comparison: most of its magnets, ordered alloys and semimetals, every crystal of over 24 atoms, and those with Pr, Nd or a noble gas.", "properties": {"valence offset": {"bar": "missed, with a mean error in a change of 0.92 eV, against a bar of 0.35 and 1.76 for predicting no change", "least_change_taken_as_resolved": "0.95 eV"}, "conduction offset": {"bar": "missed, with a mean error in a change of 0.70 eV, against a bar of 0.35 and 1.42 for predicting no change", "least_change_taken_as_resolved": "0.95 eV"}}}, "known_limit": "Our DFT code often warns that a k-mesh, which is shifted off Γ, lacks the crystal's symmetry. For 107 bulk crystals with that warning, the HSE06 gaps were within 0.1 eV of VASP's. Its effect on the slabs is untested.", "warnings": ["Nothing tests how far the two crystals would react in time, or whether this interface could be grown. Other faces, endings or oxygen contents can give very different values."], "caution": "Some of these results are doubtful; see the notes after them.", "substrate": {"formula": "TiCoSb", "space_group": "F-43m", "lattice_lengths_A": [5.84, 5.84, 5.84], "face": "(110)", "cells_in_the_ending": 1, "outer_planes_before_relaxing": "TiCoSb, TiCoSb at 2.1 Å", "on_the_relaxed_bare_face": "each element's outermost atom lies at a depth of 0.0 Å for Sb, 0.4 Å for Ti and 0.4 Å for Co", "hse06_gap_eV": 1.4, "r2scan_rvv10_gap_without_spin_orbit_coupling_eV": 1.21, "spin_orbit_coupling_included": true, "bare_ionisation_energy_eV": 4.84, "bare_electron_affinity_eV": 3.44}, "film": {"formula": "BaTiO3", "space_group": "Amm2", "lattice_lengths_A": [3.972, 5.668, 5.683], "face": "(010)", "cells_in_the_ending": 1, "outer_planes_before_relaxing": "O, BaTiO at 1.4 Å, O₂ at 2.8 Å (the cut goes through a plane of O₂, and leaves it partly filled, with O)", "on_the_relaxed_bare_face": "each element's outermost atom lies at a depth of 0.0 Å for O, 1.0 Å for Ba and 1.2 Å for Ti", "note": "The lattice lengths are the unstrained crystal's, and the bare levels the strained film's.", "hse06_gap_eV": 3.52, "r2scan_rvv10_gap_without_spin_orbit_coupling_eV": 2.44, "spin_orbit_coupling_included": true, "bare_ionisation_energy_eV": 6.89, "bare_electron_affinity_eV": 3.37}, "fit": "1 cell of BaTiO₃(010) on 1 of TiCoSb(110), with [100] along [1-10], in 24.1 Å² and 68 atoms; the film is strained by +4.0% and +2.8% in the plane and −0.9% along its normal", "values": {"valence_offset_eV": -3.16, "conduction_offset_eV": -1.04, "work_of_separation_J_per_m2": 2.09, "shortest_distance_across_A": 1.86, "interface_dipole_eV": -1.11, "alignment": "staggered (type II), with the lower conduction edge in BaTiO₃ and the higher valence edge in TiCoSb"}, "standard_errors": {"valence_offset_eV": 0.2, "conduction_offset_eV": 0.2, "interface_dipole_eV": 0.2}, "definitions": {"valence_offset_eV": "The film's valence edge less the substrate's.", "conduction_offset_eV": "The film's conduction edge less the substrate's.", "work_of_separation_J_per_m2": "The energy to part the interface into two relaxed slabs, with the film still strained.", "shortest_distance_across_A": "The shortest distance between an atom of the substrate and one of the film.", "interface_dipole_eV": "How far joining raises the film's levels against the substrate's, from where a common vacuum level puts them.", "standard_errors": "Rough allowances for tied endings, a field in a slab, charge in r²SCAN's bands or a semimetal's gap on the k-mesh. They aren't statistical, and leave out the method's own error."}, "search": ["the learned potential PET-MAD, with D3's dispersion, relaxed 32 placings, and has a work of separation of 2.19 J/m² for this one", "TiCoSb ends, before relaxing and in one cell of its face, in TiCoSb, TiCoSb at 2.1 Å", "BaTiO₃ ends, before relaxing and in one cell of its face, in O, BaTiO at 1.4 Å, O₂ at 2.8 Å (the cut goes through a plane of O₂, and leaves it partly filled, with O)"], "other_endings": [], "bonding": "shortest distance across 1.86 Å (O–Ti, the film's atom first); contacts within 1.17 times their covalent radii and 0.7 Å of both atoms' shortest: O–Ti 4.1 per nm² at 1.86 Å, Ba–Co 4.1 per nm² at 3.12 Å, Ti–Sb 4.1 per nm² at 3.24 Å, Ba–Sb 8.3 per nm² at 3.67–3.75 Å", "structure": {"cell_A": [[4.129, 0.0, 0.0], [0.0, 5.84, 0.0], [0.0, 0.0, 56.0]], "symbols": "Ti Co Sb Ti Co Sb Ti Co Sb Ti Co Sb Ti Co Sb Ti Co Sb Ti Co Sb Ti Co Sb Ti Co Sb Ti Co Sb Ti Co Sb O Ba Ti O O O Ba Ti O O O Ba Ti O O O Ba Ti O O O Ba Ti O O O Ba Ti O O O Ba Ti O O", "substrate_atoms": 33, "positions_from_the_learned_potential_A": [[4.13, 5.75, 7.48], [2.06, 4.3, 7.51], [4.13, 2.81, 7.16], [2.07, 2.92, 9.32], [4.13, 1.41, 9.39], [2.06, 5.84, 9.44], [0.0, 5.83, 11.47], [2.06, 4.37, 11.48], [4.13, 2.91, 11.43], [2.06, 2.92, 13.51], [0.0, 1.46, 13.51], [2.06, 0.0, 13.51], [0.0, 0.0, 15.57], [2.06, 4.38, 15.57], [0.0, 2.92, 15.57], [2.06, 2.92, 17.63], [0.0, 1.46, 17.63], [2.06, 0.0, 17.63], [0.0, 0.0, 19.7], [2.06, 4.38, 19.7], [0.0, 2.92, 19.7], [2.06, 2.92, 21.76], [0.0, 1.46, 21.76], [2.06, 0.0, 21.76], [0.0, 5.82, 23.81], [2.06, 4.36, 23.78], [4.13, 2.9, 23.83], [2.07, 2.89, 25.91], [4.13, 1.41, 25.87], [2.06, 0.0, 25.83], [4.13, 5.59, 27.87], [2.07, 4.21, 27.66], [0.0, 2.74, 28.07], [0.01, 5.62, 48.84], [2.14, 4.19, 47.81], [0.13, 1.0, 47.61], [2.0, 1.38, 47.67], [0.01, 5.73, 46.19], [4.11, 2.9, 46.4], [2.14, 1.25, 44.88], [0.16, 4.06, 44.95], [1.99, 4.2, 44.94], [0.0, 2.82, 43.53], [0.0, 5.74, 43.5], [2.14, 4.13, 42.11], [0.15, 1.12, 42.11], [2.0, 1.29, 42.11], [0.0, 5.74, 40.72], [0.0, 2.82, 40.69], [2.14, 1.21, 39.3], [0.15, 4.04, 39.31], [2.0, 4.21, 39.3], [0.0, 2.82, 37.91], [0.0, 5.74, 37.89], [2.14, 4.13, 36.5], [0.15, 1.12, 36.5], [2.0, 1.29, 36.5], [0.0, 5.7, 35.11], [0.0, 2.81, 34.99], [2.15, 1.27, 33.74], [0.16, 4.12, 33.67], [1.98, 4.23, 33.64], [4.1, 2.89, 32.18], [4.12, 5.78, 32.35], [2.12, 4.24, 30.79], [0.18, 1.22, 31.04], [1.97, 1.38, 30.98], [4.11, 5.72, 29.69]], "relaxed_positions_A": [[4.13, 5.75, 7.48], [2.06, 4.3, 7.51], [4.13, 2.81, 7.16], [2.07, 2.92, 9.32], [4.13, 1.41, 9.39], [2.06, 5.84, 9.44], [0.0, 5.83, 11.47], [2.06, 4.37, 11.48], [4.13, 2.91, 11.43], [2.06, 2.92, 13.51], [0.0, 1.46, 13.51], [2.06, 0.0, 13.51], [0.0, 0.0, 15.57], [2.06, 4.38, 15.57], [0.0, 2.92, 15.57], [2.06, 2.92, 17.63], [0.0, 1.46, 17.63], [2.06, 0.0, 17.63], [0.0, 0.0, 19.7], [2.06, 4.38, 19.7], [0.0, 2.92, 19.7], [2.06, 2.92, 21.76], [0.0, 1.46, 21.76], [2.06, 0.0, 21.76], [-0.0, 5.83, 23.82], [2.06, 4.38, 23.81], [4.13, 2.91, 23.84], [2.06, 2.93, 25.93], [4.13, 1.42, 25.9], [2.06, 0.03, 25.84], [4.13, 5.56, 27.86], [2.06, 4.21, 27.7], [-0.01, 2.71, 28.13], [0.01, 5.66, 48.81], [2.14, 4.23, 47.78], [0.13, 1.04, 47.58], [2.0, 1.41, 47.64], [0.01, 5.76, 46.16], [4.12, 2.94, 46.37], [2.15, 1.28, 44.85], [0.16, 4.09, 44.92], [1.99, 4.24, 44.91], [0.0, 2.86, 43.5], [0.01, 5.78, 43.47], [2.14, 4.17, 42.08], [0.15, 1.15, 42.08], [2.0, 1.33, 42.08], [0.0, 5.78, 40.69], [0.01, 2.86, 40.66], [2.14, 1.25, 39.28], [0.15, 4.07, 39.28], [2.0, 4.25, 39.27], [0.0, 2.86, 37.88], [0.01, 5.78, 37.86], [2.14, 4.17, 36.47], [0.15, 1.15, 36.47], [2.0, 1.33, 36.47], [0.01, 5.73, 35.12], [-0.01, 2.82, 35.01], [2.15, 1.27, 33.71], [0.16, 4.12, 33.64], [1.99, 4.23, 33.65], [4.12, 2.89, 32.18], [4.12, 5.77, 32.37], [2.13, 4.22, 30.82], [0.19, 1.19, 30.98], [1.98, 1.35, 30.98], [4.14, 5.65, 29.71]], "largest_force_eV_per_A": 0.015}, "notes_on_the_results": {"warnings": ["Alone, the slab of TiCoSb has states deep in its gap, as a face that isn't fully reconstructed does. Its bare levels, the dipole and the work may therefore be far from a real surface's, and so may the line-up where the crystals hardly bond.", "In the slab of BaTiO₃, the elements' potentials have shifted from the bulk's by amounts that differ by 0.61 eV, and their mean places its edges.", "BaTiO₃'s bare levels, and so the dipole, are those of its partly filled plane, and may be far from a real surface's. So may the line-up, where the crystals hardly bond.", "In r²SCAN's narrower gaps the two crystals' bands overlap, so charge that passes between them may make the offsets too small."]}, "run_times": ["structure search with the learned potential PET-MAD and D3 (68 atoms): 119 s on 16 vCPUs (AMD EPYC).", "r²SCAN+rVV10 potentials and edges of a bulk crystal in our DFT code, 2 runs (3 to 5 atoms): 10 to 17 s each on 16 vCPUs (Intel Xeon).", "HSE06 band edges of a bulk crystal in our DFT code, 2 runs (3 to 5 atoms): 9 to 19 s each on 16 vCPUs (AMD EPYC, Intel Xeon).", "r²SCAN+rVV10 relaxation of a slab in our DFT code, 3 runs (33 to 68 atoms): 50 to 149 s each on 16 vCPUs (AMD EPYC, Intel Xeon).", "r²SCAN+rVV10 single point of a slab in our DFT code, 3 runs (33 to 68 atoms): 37 to 66 s each on 16 vCPUs (AMD EPYC, Intel Xeon)."]}